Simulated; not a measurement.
{"formula": "Pt2PoSe3", "space_group": "C2/m", "property": "orbital make-up of the electronic states", "method": {"name": "r²SCAN+rVV10, with Löwdin's projections of the states", "program": "our DFT code", "known_error": "In our tests on 61 crystals, our DFT code and VASP agreed within 0.05 eV on a centre and 1 point on a share nine times in ten, but another choice of orbitals often changes a share by 10 to 60% of itself, and typically moves a centre by 0.1 eV, or by 0.3 for an early metal's d and 0.7 for a metal's p."}, "notes": ["Our DFT code projects the states on free atoms' orbitals, made orthogonal by Löwdin's method, and our own script averages over energy, so counts and shares are approximate.", "A shell's centre is the mean energy of the middle 80% of its filled states, over all its element's atoms, and its marks are the means around their 10% and 90% points. Its count includes its share of the bonds, so a formally empty shell has one too.", "Energies are from the Fermi level, and states are counted down to −12 eV, or −17 for Po 6p and Se 4p. A shell may have gaps between its marks, so its centre is a mean and needn't be a level. Weight in a distant band can pull a mark far out, and the centre too.", "Densities of states are of both spins, and are converged to about 5%, except beside narrow peaks and in dips. Those at the Fermi level are averaged over about 0.1 eV, so beside a steep edge they take in its tail.", "The rest of the states lies in shells that aren't named, such as most elements' outer s, or in no orbital, as between the atoms. Most metals' empty p shells aren't projected on, so their neighbours' counts and shares take in part of that weight.", "These states are calculated without spin–orbit coupling, which would split Po 6p, Pt 5d and Se 4p.", "The remaining notes are on the crystal's structure and ground state.", "Nearly all the compounds of Po from which the hull is built are copies of like elements' compounds, so a missing competing phase is likelier than usual."], "caution": "The crystal's structure or ground state is in some doubt; see the notes after the results.", "values": {"filled_shells": {"Pt 5d": {"electrons_per_atom": 8.5, "centre_eV": -4.23, "lower_mark_eV": -6.0, "upper_mark_eV": -2.2}, "Po 6p": {"electrons_per_atom": 3.9, "centre_eV": -3.51, "lower_mark_eV": -6.3, "upper_mark_eV": -0.9}, "Se 4p": {"electrons_per_atom": 4.3, "centre_eV": -3.67, "lower_mark_eV": -6.3, "upper_mark_eV": -1.1}}, "states_at_the_fermi_level_per_eV_per_atom": 0.1, "mean_states_per_eV_per_atom_in_ranges_from_the_fermi_level": {"−1.5 to 0 eV": 0.4, "−0.3 to 0 eV": 0.12, "0 to 0.3 eV": 0.14, "0 to 1.5 eV": 0.51}, "shares_at_the_fermi_level_percent": {"Se 4p": 54, "Po 6p": 25, "Pt 5d": 16, "the rest": 5}, "states_at_the_fermi_level_per_eV_per_atom_of_its_element": {"Pt 5d": 0.051, "Po 6p": 0.15, "Se 4p": 0.11}}, "structure": {"cell": {"a": 15.532, "b": 3.796, "c": 12.436, "beta": 125.65}, "sites": [["Pt", "4i", 0.1246, 0, 0.3826], ["Pt", "4i", 0.3695, 0, 0.125], ["Po", "4i", 0.0795, 0, 0.6917], ["Se", "4i", 0.1773, 0, 0.0374], ["Se", "4i", 0.3149, 0, 0.4541], ["Se", "4i", 0.4367, 0, 0.7815]], "relaxed_in": "r²SCAN+rVV10", "starting_structure": "a guess, made by putting other elements into another crystal's structure, with its cell estimated from like compounds, by learned potentials and a fit to DFT's volumes"}, "ground_state": {"method": "r²SCAN+rVV10", "program": "our DFT code", "energy_above_hull_meV_per_atom": 48, "magnetic_order": "none"}, "notes_on_the_results": {"notes": ["Within 1.5 eV of the Fermi level the density of states, per eV and atom and averaged over about 0.1 eV, is highest (0.84) at the upper end of that range. Within 1.5 eV of the Fermi level it is lowest (0.094) at +0.05 eV.", "The remaining notes are on the crystal's structure and ground state.", "The ground state's bands, in r²SCAN+rVV10, touch or overlap only slightly, and that functional can close a real gap.", "Spin–orbit coupling takes the ground state's density of states at the Fermi level from 0.10 to 0.22 per eV per atom."]}, "run_times": {"this_property": ["Our DFT code, r²SCAN+rVV10 single point with density of states (12 atoms, 10×10×10 k-mesh, 18×18×18 k-mesh for the density of states): 10 min on 16 vCPUs (Intel Xeon)."]}}